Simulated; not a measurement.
{"formula": "Fr2AuSbCl6", "space_group": "Fm-3m", "property": "orbital make-up of the electronic states", "method": {"name": "r²SCAN+rVV10, with Löwdin's projections of the states", "program": "our DFT code", "known_error": "In our tests on 61 crystals, our DFT code and VASP agreed within 0.05 eV on a centre and 1 point on a share nine times in ten, but another choice of orbitals often changes a share by 10 to 60% of itself, and typically moves a centre by 0.1 eV, or by 0.3 for an early metal's d and 0.7 for a metal's p."}, "notes": ["Our DFT code projects the states on free atoms' orbitals, made orthogonal by Löwdin's method, and our own script averages over energy, so counts and shares are approximate.", "A shell's centre is the mean energy of the middle 80% of its filled states, over all its element's atoms, and its marks are the means around their 10% and 90% points. Its count includes its share of the bonds, so a formally empty shell has one too.", "Energies are from the valence-band top, and states are counted down to −12 eV, or −17 for Sb 5s, Sb 5p and Cl 3p. A shell may have gaps between its marks, so its centre is a mean and needn't be a level. Weight in a distant band can pull a mark far out, and the centre too.", "The shares of the highest filled and the lowest empty state are means over any states that are degenerate with them. Those within 0.3 eV can differ, since a flatter band nearby can outweigh that state.", "These states are calculated without spin–orbit coupling, which would split Au 5d and Sb 5p.", "The remaining notes are on the crystal's structure and ground state.", "Nearly all the compounds of Fr from which the hull is built are copies of like elements' compounds, so a missing competing phase is likelier than usual."], "caution": "Some of these results are doubtful; see the notes after them.", "structure": {"cell": {"a": 10.647}, "sites": [["Fr", "8c", 0.25, 0.25, 0.25], ["Au", "4a", 0, 0, 0], ["Sb", "4b", 0.5, 0.5, 0.5], ["Cl", "24e", 0.251, 0, 0]], "relaxed_in": "r²SCAN+rVV10", "starting_structure": "a guess, made by putting other elements into a known structure and scaling its cell"}, "values": {"filled_shells": {"Au 5d": {"electrons_per_atom": 9.7, "centre_eV": -2.95, "lower_mark_eV": -5.0, "upper_mark_eV": -1.4}, "Sb 5s": {"electrons_per_atom": 1.9, "centre_eV": -8.62, "lower_mark_eV": -13.3, "upper_mark_eV": -1.9}, "Sb 5p": {"electrons_per_atom": 2.0, "centre_eV": null, "lower_mark_eV": null, "upper_mark_eV": -1.9}, "Cl 3p": {"electrons_per_atom": 5.5, "centre_eV": -3.85, "lower_mark_eV": -6.0, "upper_mark_eV": -2.5}}, "shares_within_0.3_eV_of_the_valence_band_top_percent": {"Cl 3p": 51, "Au 5d": 32, "Sb 5s": 12, "Sb 5p": 2, "the rest": 3}, "shares_within_0.3_eV_of_the_conduction_band_bottom_percent": {"Sb 5p": 42, "Cl 3p": 9, "Au 5d": 1, "the rest": 48}, "shares_of_the_highest_filled_state_percent": {"Cl 3p": 52, "Au 5d": 33, "Sb 5s": 12, "the rest": 3}, "shares_of_the_lowest_empty_state_percent": {"Sb 5p": 44, "Cl 3p": 5, "Au 5d": 1, "the rest": 51}}, "ground_state": {"method": "r²SCAN+rVV10", "program": "our DFT code", "energy_above_hull_meV_per_atom": 86, "magnetic_order": "none"}, "notes_on_the_results": {"notes": ["Part of Sb 5p lies far down, among the s bands, which pull its lower mark down to −16.2 eV, and can pull its centre too, which comes out at −6.58 eV, so neither is given as a value.", "The rest of the states lies in shells that aren't named, such as most elements' outer s, or in no orbital, as between the atoms. At the conduction-band bottom it is so large that the named shells are a poor description. Most metals' empty p shells aren't projected on, so their neighbours' counts and shares take in part of that weight.", "The remaining notes are on the crystal's structure and ground state.", "In r²SCAN+rVV10, a gap as narrow as this crystal's is often half the real one, or less."]}, "run_times": {"this_property": ["Our DFT code, r²SCAN+rVV10 single point with density of states (10 atoms, 5×5×5 k-mesh, 9×9×9 k-mesh for the density of states): 7 s on 16 vCPUs (AMD EPYC)."]}}